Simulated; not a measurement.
{"formula": "Mg3Ta6O11", "space_group": "P-3m1", "property": "Raman spectrum", "method": {"name": "harmonic modes at Γ, from force constants, Born charges and Raman tensors by perturbation theory in r²SCAN, with Placzek's formula for a powder's areas at 532 nm and 300 K, off resonance", "program": "The DFT code, with our own scripts for the modes, their symmetries and their areas", "known_error": "In our tests on 40 insulators, half of 110 measured Raman lines were met within 1.4%, and nine in ten within 7%; the line of largest area was the one that is measured strongest in 8 of 10 crystals (whose spectra we took from memory), and no efficiency was set against a measured one."}, "notes": ["Strongest means of largest area. Widths aren't calculated, and a narrow line may stand taller.", "Only a few kinds of bond are examined in naming a mode's motion, so it may also stretch others.", "The values leave out spin–orbit coupling.", "The remaining notes are on the crystal's structure and ground state.", "With spin–orbit coupling a gap in r²SCAN is usually too narrow, so it needn't be nearer the real one than the gap without."], "caution": "Some of these results are doubtful; see the notes after them.", "values": {"lines_allowed_by_symmetry": 14, "strongest_line_cm-1": 270, "strongest_line_percent_of_area": 52, "strongest_line_efficiency_1e-9_per_cm_per_sr": 2900, "total_efficiency_1e-9_per_cm_per_sr": 5500, "lines": [{"frequency_cm-1": 124, "symmetry": "Eg", "area_percent_of_strongest": 1, "kinetic_energy_and_motion": "Ta 93%"}, {"frequency_cm-1": 173, "symmetry": "Eg", "area_percent_of_strongest": 11, "kinetic_energy_and_motion": "Ta 97%"}, {"frequency_cm-1": 223, "symmetry": "Eg", "area_percent_of_strongest": 19, "kinetic_energy_and_motion": "Ta 85%"}, {"frequency_cm-1": 228, "symmetry": "A1g", "area_percent_of_strongest": 3, "kinetic_energy_and_motion": "Ta 94%"}, {"frequency_cm-1": 270, "symmetry": "A1g", "area_percent_of_strongest": 100, "kinetic_energy_and_motion": "Ta 51%, Mg 37%"}, {"frequency_cm-1": 297, "symmetry": "Eg", "area_percent_of_strongest": 3, "kinetic_energy_and_motion": "Mg 47%, O 38%"}, {"frequency_cm-1": 310, "symmetry": "A1g", "area_percent_of_strongest": 46, "kinetic_energy_and_motion": "Ta 48%, Mg 43%"}, {"frequency_cm-1": 360, "symmetry": "Eg", "area_percent_of_strongest": "<1", "kinetic_energy_and_motion": "O 94%; stretches Ta–O"}, {"frequency_cm-1": 403, "symmetry": "Eg", "area_percent_of_strongest": "<1", "kinetic_energy_and_motion": "O 73%, Mg 23%"}, {"frequency_cm-1": 472, "symmetry": "Eg", "area_percent_of_strongest": 1, "kinetic_energy_and_motion": "O 87%; stretches Ta–O"}, {"frequency_cm-1": 487, "symmetry": "A1g", "area_percent_of_strongest": 6, "kinetic_energy_and_motion": "O 97%; stretches Mg–O"}, {"frequency_cm-1": 538, "symmetry": "A1g", "area_percent_of_strongest": "<1", "kinetic_energy_and_motion": "O 82%, Mg 18%; stretches Mg–O"}, {"frequency_cm-1": 597, "symmetry": "Eg", "area_percent_of_strongest": "<1", "kinetic_energy_and_motion": "O 94%; stretches Ta–O and Mg–O"}, {"frequency_cm-1": 699, "symmetry": "A1g", "area_percent_of_strongest": "<1", "kinetic_energy_and_motion": "O 95%; stretches Ta–O"}], "optical_modes_by_where_symmetry_allows_them": {"Raman": "6A1g + 8Eg", "infrared": "8A2u + 11Eu", "neither Raman nor infrared": "3A1u + 2A2g"}, "mean_electronic_permittivity": 6.27}, "structure": {"cell": {"a": 6.043, "c": 7.466}, "sites": [["Mg", "1a", 0, 0, 0], ["Mg", "2d", "1/3", "2/3", 0.0744], ["Ta", "6i", 0.1532, 0.8468, 0.6519], ["O", "2d", "1/3", "2/3", 0.8091], ["O", "3f", 0.5, 0, 0.5], ["O", "6i", 0.1563, 0.8437, 0.1725]], "relaxed_in": "r²SCAN", "starting_structure": "a guess, made by putting other elements into another crystal's structure, and relaxing or resizing it with learned potentials"}, "ground_state": {"method": "r²SCAN", "program": "dft", "energy_above_hull_meV_per_atom": 6, "magnetic_order": "none"}, "notes_on_the_results": {"notes": ["In the vibration at 270 cm⁻¹, with the largest move of an atom taken as 0.1 Å, the first-order changes of length include −0.03 to +0.03 Å for Mg–O (1.98 to 2.08 Å long, and changing most at 1.98).", "For the three strongest lines, the sites with at least 15% of the kinetic energy are: Ta (51%) and Mg2 (37%) in the A1g line at 270 cm⁻¹; Ta (48%) and Mg2 (43%) in the A1g line at 310 cm⁻¹; Ta (85%) in the Eg line at 223 cm⁻¹. An element's sites are numbered in the structure's order.", "With a least direct gap of only 1.10 eV in r²SCAN, the Raman strengths are rough, and in our test a gap of 1.2 eV gave ZnO the wrong strongest line. They grow fast as a gap narrows, so any error in the gap shows in them, and a laser of 2.33 eV that is near the real gap, or above it, gives other strengths, by resonance.", "A separate calculation of its harmonic spectrum, by frozen waves, found no imaginary mode at its own wavevectors.", "The remaining notes are on the crystal's structure and ground state.", "At its size, the gap in r²SCAN is typically 20 to 40% too narrow, by our tests, and can be under half the real one."]}, "run_times": {"this_property": ["r²SCAN DFPT Γ-point phonons, permittivity and Born charges with their ground state (20 atoms, 5×5×5 k-mesh, further k-points of its own for the field's response): 62 s on 16 vCPUs (AMD EPYC).", "r²SCAN DFPT Raman tensors and χ⁽²⁾ with their ground state (20 atoms, 48 k-points, further k-points of its own for the field's response): 2.2 min on 16 vCPUs (AMD EPYC).", "Together these used 51 vCPU-minutes."]}}